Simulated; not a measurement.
{"series": "He in conducting nitrides, between the sites", "what_changes": "the host", "about": "These values are gathered from the members' own records, and the series may have further members that aren't given here. A pair of members is compared in the methods that have both. The methods disagree on it if two put it in opposite orders, each by more than any stated margin, and it's otherwise too close to tell if one is within that margin. Signs are counted likewise. A percentage is null where the mean size is within the margin. Agreement between methods doesn't show that they're right.", "quantities": [{"quantity": "the static solution energy from the guest's element, in eV", "methods_and_checks": ["The guest's element is taken as He gas. Calculated in VASP, in an ideal crystal, at r²SCAN's structures, which began from learned potentials' searches. The other methods are single points. We found no sound measurement for this sort of guest and host, so these values are unchecked."], "members": [{"member": "TiN", "r²SCAN": 5.04, "r²SCAN+rVV10": 5.05, "PBEsol": 4.99, "RPBE": 5.09}, {"member": "Ti₂N", "r²SCAN": 3.13, "r²SCAN+rVV10": 3.1, "PBEsol": 2.9, "RPBE": 3.25}, {"member": "ordered TiAlN₂", "r²SCAN": 5.19, "r²SCAN+rVV10": 5.18, "PBEsol": 5.03, "RPBE": 5.17}, {"member": "ZrN", "r²SCAN": 3.99, "r²SCAN+rVV10": 3.97, "PBEsol": 3.96, "RPBE": 4.17}, {"member": "orthorhombic MoN", "note": "Its own record lists a doubt.", "r²SCAN": 4.19, "r²SCAN+rVV10": 4.22, "PBEsol": 4.76, "RPBE": 4.66}, {"member": "HfN", "r²SCAN": 4.36, "r²SCAN+rVV10": 4.35, "PBEsol": 4.3, "RPBE": 4.49}, {"member": "Ta₂N", "r²SCAN": 4.74, "r²SCAN+rVV10": 4.72, "PBEsol": 4.6, "RPBE": 4.9}, {"member": "Ta₄N₅", "r²SCAN": 1.11, "r²SCAN+rVV10": 1.06, "PBEsol": 1.15, "RPBE": 1.39}, {"member": "ε-TaN", "note": "Its own record lists a doubt.", "r²SCAN": 4.95, "r²SCAN+rVV10": 4.94, "PBEsol": 4.76, "RPBE": 5.04}, {"member": "θ-TaN", "r²SCAN": 5.15, "r²SCAN+rVV10": 5.12, "PBEsol": 4.93, "RPBE": 5.15}, {"member": "NbO-type WN", "r²SCAN": 1.52, "r²SCAN+rVV10": 1.44, "PBEsol": 1.38, "RPBE": 1.75}], "agreement": {"margin": 0.03, "all methods": {"on_each_member's_sign": {"agree": 11, "disagree": 0}, "on_each_pair's_order": {"agree": 50, "disagree": 3, "too_close_to_tell": 2}}, "r²SCAN+rVV10 against r²SCAN": {"on_each_member's_sign": {"agree": 11, "disagree": 0}, "on_each_pair's_order": {"agree": 55, "disagree": 0}, "mean_difference": -0.02, "mean_absolute_difference_as_percent_of_the_mean_size": 0.7, "mean_absolute_difference_in_changes_between_members_as_percent_of_their_mean_size": 2.1}, "PBEsol against r²SCAN": {"on_each_member's_sign": {"agree": 11, "disagree": 0}, "on_each_pair's_order": {"agree": 51, "disagree": 3, "too_close_to_tell": 1}, "mean_difference": -0.0555, "mean_absolute_difference_as_percent_of_the_mean_size": 4.2, "mean_absolute_difference_in_changes_between_members_as_percent_of_their_mean_size": 13.5}, "RPBE against r²SCAN": {"on_each_member's_sign": {"agree": 11, "disagree": 0}, "on_each_pair's_order": {"agree": 53, "disagree": 1, "too_close_to_tell": 1}, "mean_difference": 0.154, "mean_absolute_difference_as_percent_of_the_mean_size": 4.0, "mean_absolute_difference_in_changes_between_members_as_percent_of_their_mean_size": 10.0}}}, {"quantity": "the static migration barrier in the easiest direction, in eV", "methods_and_checks": ["Calculated in VASP, in an ideal crystal, at r²SCAN's structures, which began from learned potentials' searches. The other methods are single points. We found no sound measurement for this sort of guest and host, so these values are unchecked."], "members": [{"member": "TiN", "note": "With vacancies in equilibrium, r²SCAN has at most about 10^-7 of the guests as interstitials at 400 °C.", "r²SCAN": 0.81, "r²SCAN+rVV10": 0.84, "PBEsol": 0.82, "RPBE": 0.7}, {"member": "Ti₂N", "note": "Its own record lists a doubt.", "r²SCAN": 0.03, "r²SCAN+rVV10": 0.03, "PBEsol": 0.04, "RPBE": 0.02}, {"member": "ordered TiAlN₂", "note": "With vacancies in equilibrium, r²SCAN has at most about 10^-23 of the guests as interstitials at 400 °C.", "r²SCAN": 0.26, "r²SCAN+rVV10": 0.27, "PBEsol": 0.31, "RPBE": 0.23}, {"member": "ZrN", "note": "With vacancies in equilibrium, r²SCAN has at most about 10^-6 of the guests as interstitials at 400 °C.", "r²SCAN": 1.06, "r²SCAN+rVV10": 1.09, "PBEsol": 1.07, "RPBE": 0.94}, {"member": "orthorhombic MoN", "note": "With vacancies in equilibrium, r²SCAN has at most about 10^-16 of the guests as interstitials at 400 °C. Its own record lists a doubt.", "r²SCAN": 0.99, "r²SCAN+rVV10": 1.05, "PBEsol": 1.15, "RPBE": 0.91}, {"member": "HfN", "note": "With vacancies in equilibrium, r²SCAN has at most about 10^-17 of the guests as interstitials at 400 °C.", "r²SCAN": 1.11, "r²SCAN+rVV10": 1.15, "PBEsol": 1.12, "RPBE": 1.0}, {"member": "Ta₂N", "note": "With vacancies in equilibrium, r²SCAN has at most about 10^-9 of the guests as interstitials at 400 °C.", "r²SCAN": 0.36, "r²SCAN+rVV10": 0.36, "PBEsol": 0.25, "RPBE": 0.24}, {"member": "Ta₄N₅", "note": "Its own record lists a doubt.", "r²SCAN": 4.87, "r²SCAN+rVV10": 4.98, "PBEsol": 5.13, "RPBE": 4.74}, {"member": "ε-TaN", "note": "With vacancies in equilibrium, r²SCAN has at most about 10^-6 of the guests as interstitials at 400 °C. Its own record lists a doubt.", "r²SCAN": 0.15, "r²SCAN+rVV10": 0.15, "PBEsol": 0.14, "RPBE": 0.12}, {"member": "θ-TaN", "note": "With vacancies in equilibrium, r²SCAN has at most about 10^-4 of the guests as interstitials at 400 °C.", "r²SCAN": 1.07, "r²SCAN+rVV10": 1.08, "PBEsol": 1.02, "RPBE": 1.11}, {"member": "NbO-type WN", "note": "Its own record lists a doubt.", "r²SCAN": 5.2, "r²SCAN+rVV10": 5.36, "PBEsol": 5.22, "RPBE": 4.78}], "agreement": {"margin": 0.03, "all methods": {"on_each_member's_sign": {"agree": 10, "disagree": 0, "too_close_to_tell": 1}, "on_each_pair's_order": {"agree": 49, "disagree": 5, "too_close_to_tell": 1}}, "r²SCAN+rVV10 against r²SCAN": {"on_each_member's_sign": {"agree": 10, "disagree": 0, "too_close_to_tell": 1}, "on_each_pair's_order": {"agree": 53, "disagree": 0, "too_close_to_tell": 2}, "mean_difference": 0.0409, "mean_absolute_difference_as_percent_of_the_mean_size": 2.8, "mean_absolute_difference_in_changes_between_members_as_percent_of_their_mean_size": 3.1}, "PBEsol against r²SCAN": {"on_each_member's_sign": {"agree": 10, "disagree": 0, "too_close_to_tell": 1}, "on_each_pair's_order": {"agree": 50, "disagree": 3, "too_close_to_tell": 2}, "mean_difference": 0.0327, "mean_absolute_difference_as_percent_of_the_mean_size": 4.4, "mean_absolute_difference_in_changes_between_members_as_percent_of_their_mean_size": 5.9}, "RPBE against r²SCAN": {"on_each_member's_sign": {"agree": 10, "disagree": 0, "too_close_to_tell": 1}, "on_each_pair's_order": {"agree": 51, "disagree": 1, "too_close_to_tell": 3}, "mean_difference": -0.102, "mean_absolute_difference_as_percent_of_the_mean_size": 7.5, "mean_absolute_difference_in_changes_between_members_as_percent_of_their_mean_size": 6.7}}}, {"quantity": "log₁₀ of a lone interstitial's diffusivity in m²/s, in the fastest direction at 400 °C, by transition-state theory with the guest's own vibrations", "methods_and_checks": ["Calculated in VASP, in an ideal crystal, at r²SCAN's structures, which began from learned potentials' searches. The other methods are single points. We found no sound measurement for this sort of guest and host, so these values are unchecked."], "members": [{"member": "TiN", "note": "With vacancies in equilibrium, r²SCAN has at most about 10^-7 of the guests as interstitials at 400 °C.", "r²SCAN": -12.2, "r²SCAN+rVV10": -12.4, "PBEsol": -12.2, "RPBE": -11.4}, {"member": "Ti₂N", "note": "Its own record lists a doubt.", "r²SCAN": -7.4, "r²SCAN+rVV10": -7.4, "PBEsol": -7.3, "RPBE": -7.3}, {"member": "ordered TiAlN₂", "note": "With vacancies in equilibrium, r²SCAN has at most about 10^-23 of the guests as interstitials at 400 °C.", "r²SCAN": -8.5, "r²SCAN+rVV10": -8.5, "PBEsol": -8.6, "RPBE": -8.3}, {"member": "ZrN", "note": "With vacancies in equilibrium, r²SCAN has at most about 10^-6 of the guests as interstitials at 400 °C.", "r²SCAN": -14.2, "r²SCAN+rVV10": -14.4, "PBEsol": -14.2, "RPBE": -13.3}, {"member": "orthorhombic MoN", "note": "With vacancies in equilibrium, r²SCAN has at most about 10^-16 of the guests as interstitials at 400 °C. Its own record lists a doubt.", "r²SCAN": -13.8, "r²SCAN+rVV10": -14.3, "PBEsol": -15.0, "RPBE": -13.3}, {"member": "HfN", "note": "With vacancies in equilibrium, r²SCAN has at most about 10^-17 of the guests as interstitials at 400 °C.", "r²SCAN": -14.5, "r²SCAN+rVV10": -14.8, "PBEsol": -14.6, "RPBE": -13.7}, {"member": "Ta₂N", "note": "With vacancies in equilibrium, r²SCAN has at most about 10^-9 of the guests as interstitials at 400 °C.", "r²SCAN": -8.5, "r²SCAN+rVV10": -8.6, "PBEsol": -8.3, "RPBE": -8.1}, {"member": "Ta₄N₅", "note": "Its own record lists a doubt.", "r²SCAN": -42.6, "r²SCAN+rVV10": -43.5, "PBEsol": -44.6, "RPBE": -41.6}, {"member": "ε-TaN", "note": "With vacancies in equilibrium, r²SCAN has at most about 10^-6 of the guests as interstitials at 400 °C. Its own record lists a doubt.", "r²SCAN": -8.1, "r²SCAN+rVV10": -8.1, "PBEsol": -7.5, "RPBE": -7.8}, {"member": "θ-TaN", "note": "With vacancies in equilibrium, r²SCAN has at most about 10^-4 of the guests as interstitials at 400 °C.", "r²SCAN": -13.8, "r²SCAN+rVV10": -13.9, "PBEsol": -13.4, "RPBE": -14.0}, {"member": "NbO-type WN", "note": "Its own record lists a doubt.", "r²SCAN": -44.4, "r²SCAN+rVV10": -45.6, "PBEsol": -44.6, "RPBE": -41.2}], "agreement": {"margin": 0.3, "all methods": {"on_each_member's_sign": {"agree": 11, "disagree": 0}, "on_each_pair's_order": {"agree": 45, "disagree": 5, "too_close_to_tell": 5}}, "r²SCAN+rVV10 against r²SCAN": {"on_each_member's_sign": {"agree": 11, "disagree": 0}, "on_each_pair's_order": {"agree": 51, "disagree": 0, "too_close_to_tell": 4}, "mean_difference": -0.318, "mean_absolute_difference_as_percent_of_the_mean_size": 1.9, "mean_absolute_difference_in_changes_between_members_as_percent_of_their_mean_size": 3.3}, "PBEsol against r²SCAN": {"on_each_member's_sign": {"agree": 11, "disagree": 0}, "on_each_pair's_order": {"agree": 48, "disagree": 2, "too_close_to_tell": 5}, "mean_difference": -0.209, "mean_absolute_difference_as_percent_of_the_mean_size": 2.6, "mean_absolute_difference_in_changes_between_members_as_percent_of_their_mean_size": 6.0}, "RPBE against r²SCAN": {"on_each_member's_sign": {"agree": 11, "disagree": 0}, "on_each_pair's_order": {"agree": 47, "disagree": 2, "too_close_to_tell": 6}, "mean_difference": 0.727, "mean_absolute_difference_as_percent_of_the_mean_size": 4.5, "mean_absolute_difference_in_changes_between_members_as_percent_of_their_mean_size": 6.8}}}]}